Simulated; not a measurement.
{"property": "nucleation of a metal on a surface: a small cluster, flat against heaped", "metal": "Ag", "atoms": 2, "substrate": "θ-TaN(0001), with a full layer of NH in the places of the next N", "series": ["Ag clusters on θ-TaN(0001), with a full layer of NH in the places of the next N, by the number of atoms", "Clusters of 2 atoms on θ-TaN(0001), with a full layer of NH in the places of the next N, by the metal", "Clusters of 2 Ag atoms, by the substrate"], "slab": "The slab was cut from the bulk crystal, with 7 atomic layers, and Ta outermost on both sides before its top was covered. The lowest 3 are held at the bulk's places. Its cell has 108 atoms. θ-TaN has the structure of WC, and isn't the usual hexagonal phase, ε. Barrier films are mostly cubic or amorphous. The full, ordered layer is an idealised ending.", "method": "Plane-wave PAW DFT, with a dipole correction, a 3×3 k-mesh and 0.15 eV of Gaussian smearing, from which the energies are extrapolated to none. PBEsol (cutoff 510 eV) chose the structures. r²SCAN+rVV10 (510 eV) and RPBE (510 eV) relaxed those again wherever they give a value, with no wider search. All are on r²SCAN+rVV10's lattice. In the DFT code each final energy had a search for lower electronic states with collinear spins, which doesn't try every magnetic order. There is no spin–orbit, zero-point or thermal term, and no vibrations were calculated. The free atom is in each method's lowest state, which needn't be the real atom's.", "search": "The learned potentials PET-MAD-S v1.6.0 and PET-OMat-S v1.0.0 (with D3) and a third one relaxed 350 random, grown and altered starts, and any that split or came within 4.3 Å of its periodic image was dropped. PBEsol at 450 eV on a 2×2 k-mesh shifted off Γ began to relax 16 of their low structures, and went on with 8, of which 5 had the full settings. A potential also chose some of the relaxations' steps, but every structure here ends on DFT's own forces (at most 0.06 eV/Å, or 0.08 in the other relaxed methods). In r²SCAN+rVV10 the lone adatom is a lower one, at another site or spin than the one that is printed, from a separate search for its diffusion in the same cell. The clusters had no such search, so that is left out of the agreement on the binding's sign.", "definitions": "A cluster is heaped if an atom sits on top of others, or stands over 1.2 Å above one and clearly further from the slab, so an upright one counts. Any other is called flat, and can be tilted, puckered or even three-dimensional. Either may be a saddle. One under which a bond of the slab has parted counts apart, as reacted. Reactions, alloying and defects weren't searched for. But for their difference, the energies are of the lower of flat and heaped, and a positive binding is a gain.", "known_errors": "This method missed our own marks against measurements. In r²SCAN+rVV10, dimers' binding on metals had a median error of 47% (0.09 eV; always guessing the measured median gives 34%), too strong in 6 of 14, with the right sign in 10 of 11 changes over 0.1 eV. Lone atoms' binding, nearly all on metals, had a median error of 26% (0.53 eV; always guessing the measured median gives 15%), too strong in 21 of 26, with the right sign in 48 of 62 changes over 0.1 eV. Whether the flat cluster of six is the lower gave the observed wetting in 50 of 59 pairs, and wrongly said 'wets' in 9 and 'does not wet' in 0, while guessing that metals alone are wetted gets 50. No nitride, silica or passivated face was among these. A search of twice the effort from another seed, on 25 random pairs of this sort, ended over 0.1 eV lower for 8 of 129 structures and as much higher for 1 (by at most 1.2 eV, or 11% of that one's binding against free atoms). It found 6 forms that the first hadn't, and missed 3. With a denser mesh (and a metal one layer thicker) or a wider sheet, the binding per atom of 12 clusters of four against free atoms moved by at most 0.09 eV (2%). Heaped less flat moved by at most 0.11 eV (10% of its mean size), but for one case whose new search missed the lowest heap, by 2.0 eV.", "doubts": ["Some of these results are doubtful; see the notes after them."], "energies_eV": {"heaped less flat, for the whole cluster (positive if flat is lower)": {"PBEsol": -0.3, "r²SCAN+rVV10": -0.32, "RPBE": -0.03}, "binding per atom, against lone adatoms": {"PBEsol": 0.81, "r²SCAN+rVV10": 0.74, "RPBE": 0.65}, "binding of the last atom, against a lone adatom": {"PBEsol": 1.62, "r²SCAN+rVV10": 1.49, "RPBE": 1.3}, "energy per atom over the bulk metal": {"PBEsol": 1.77, "r²SCAN+rVV10": 1.8, "RPBE": 1.19}, "binding per atom, against free atoms": {"PBEsol": 1.32, "r²SCAN+rVV10": 1.37, "RPBE": 0.82}}, "agreement_on_the_sign": {"heaped less flat, for the whole cluster (positive if flat is lower)": "too close to tell, as a value is within 0.05 eV of zero", "binding per atom, against lone adatoms": "all 2 methods agree"}, "structures_in_PBEsol": {"surface_cell_ang": [[10.15, 0.0], [-5.07, 8.79]], "flat": {"shape": "a line", "raised_atoms": 0, "distances_between_neighbours_ang": [2.55], "each_atom's_nearest_in_the_slab_ang": ["H 2.46, H 2.53, H 2.75", "H 2.29, H 2.56"], "heights_over_the_clean_slab's_highest_atom_but_H_ang": [2.99, 2.97], "largest_move_of_a_slab_atom_but_H_ang": 0.01, "bader_charge_e": -0.08, "atoms'_Hirshfeld_moments_muB": [0.0, 0.0], "moment_of_the_cell_muB": 0.0, "work_function_eV": 3.61, "binding_within_the_cluster_lifted_off_and_frozen_eV": 1.96, "binding_of_that_frozen_cluster_to_the_slab_eV": 0.38, "distance_to_its_periodic_image_ang": 7.8, "atoms_from_its_middle_ang": ["Ag -0.99 0.81 0.01", "Ag 0.99 -0.81 -0.01"], "nearest_slab_atoms_ang": ["H 0.95 -2.02 -1.95", "H -1.51 -0.57 -1.96", "H -1.54 2.30 -1.95", "H 0.92 0.84 -1.97", "H 3.48 -0.60 -1.96", "N 0.98 -2.06 -2.99", "N -1.57 -0.59 -2.99"]}, "heaped": {"shape": "a line", "raised_atoms": 1, "distances_between_neighbours_ang": [2.53], "each_atom's_nearest_in_the_slab_ang": ["H 2.22, H 2.22, H 2.22, N 2.61, N 2.61, N 2.61", "H 4.00"], "heights_over_the_clean_slab's_highest_atom_but_H_ang": [1.97, 4.5], "largest_move_of_a_slab_atom_but_H_ang": 0.05, "bader_charge_e": -0.08, "atoms'_Hirshfeld_moments_muB": [0.0, 0.0], "moment_of_the_cell_muB": 0.0, "work_function_eV": 4.1, "binding_within_the_cluster_lifted_off_and_frozen_eV": 1.96, "binding_of_that_frozen_cluster_to_the_slab_eV": 0.68, "distance_to_its_periodic_image_ang": 10.1, "atoms_from_its_middle_ang": ["Ag 0.00 0.01 -1.26", "Ag 0.00 -0.01 1.26"], "nearest_slab_atoms_ang": ["H 1.00 1.74 -2.21", "H -2.00 0.00 -2.21", "H 1.00 -1.73 -2.21", "N 0.87 1.51 -3.21", "N -1.74 0.00 -3.21", "N 0.87 -1.50 -3.21", "Ta 0.00 0.00 -4.41"]}}, "lone_adatom": {"binding_against_the_free_atom_eV": {"PBEsol": 0.51, "r²SCAN+rVV10": 0.62, "RPBE": 0.17}, "in_PBEsol": {"each_atom's_nearest_in_the_slab_ang": ["H 2.33, H 2.33, H 2.38"], "heights_over_the_clean_slab's_highest_atom_but_H_ang": [2.78], "largest_move_of_a_slab_atom_but_H_ang": 0.02, "bader_charge_e": -0.21, "atoms'_Hirshfeld_moments_muB": [0.0], "moment_of_the_cell_muB": 0.0, "work_function_eV": 3.95}}, "free_atom's_unpaired_electrons": {"PBEsol": 1.0, "r²SCAN+rVV10": 1.0, "RPBE": 1.0}, "bulk_metal_cohesive_energy_eV": {"PBEsol": 3.09, "r²SCAN+rVV10": 3.17, "RPBE": 2.02}, "clean_slab_in_PBEsol": {"work_function_eV": 2.85}, "notes_on_the_results": {"doubts": ["The lone adatom is only metastable. A separate search found one that stretches or opens a bond of the surface, and is more strongly bound by 0.20 eV in r²SCAN+rVV10 (24% of its binding).", "The program questioned the state or energy of the lone adatom in r²SCAN+rVV10 (lower_energy_magnetic_state, unconfirmed_state), the flat cluster in r²SCAN+rVV10 (lower_energy_magnetic_state), the heaped cluster in r²SCAN+rVV10 (lower_energy_magnetic_state) and the clean slab in r²SCAN+rVV10 (lower_energy_magnetic_state).", "The clean slab is magnetic in r²SCAN+rVV10, which may be an artefact, and the energies there include whatever of that magnetism the metal quenches."]}, "run_times": ["relaxations with a learned potential, and not DFT, 5 runs (109 to 110 atoms): 1 to 11 s each on one shared H100.", "search for a cluster's structures on the learned potential PET-MAD-S v1.6.0, 2 runs (109 to 110 atoms): 101 to 306 s each on 8 vCPUs (Intel Xeon).", "search for a cluster's structures on the learned potential PET-OMat-S v1.0.0, 2 runs (109 to 110 atoms): 100 to 167 s each on 8 vCPUs (Intel Xeon).", "PBEsol points of a first look at a cluster, in the DFT code, 5 runs (109 to 110 atoms): 88 to 545 s each on 8 vCPUs (AMD EPYC, Intel Xeon).", "PBEsol points of a first look at a cluster (first steps chosen on PET-MAD-S v1.6.0, corrected to them), in the DFT code, 9 runs (109 to 110 atoms): 95 to 346 s each on 8 vCPUs (AMD EPYC, Intel Xeon).", "PBEsol points of a first look at a cluster (first steps chosen on PET-OMat-S v1.0.0, corrected to them), in the DFT code, 9 runs (109 to 110 atoms): 97 to 368 s each on 8 vCPUs (AMD EPYC, Intel Xeon).", "PBEsol points that relax a cluster (first steps chosen on PET-OMat-S v1.0.0, corrected to them), in the DFT code, 4 runs (109 to 110 atoms): 135 to 297 s each on 8 vCPUs (AMD EPYC, Intel Xeon).", "PBEsol points that relax a cluster, with the search for lower states (first steps chosen on PET-OMat-S v1.0.0, corrected to them), in the DFT code, 5 runs (109 to 110 atoms): 540 to 1,199 s each on 32 vCPUs (AMD EPYC, AMD EPYC 9755, Intel Xeon).", "PBEsol points that relax a cluster, with the search for lower states (first steps chosen on PET-MAD-S v1.6.0, corrected to them), in the DFT code, 3 runs (109 to 110 atoms): 347 to 1,859 s each on 32 vCPUs (AMD EPYC, AMD EPYC 9755, Intel Xeon).", "PBEsol points that relax a cluster, with the search for lower states, in the DFT code (110 atoms): 1,309 s on 32 vCPUs (Intel Xeon).", "r²SCAN+rVV10 points that relax a cluster, with the search for lower states (first steps chosen on PET-OMat-S v1.0.0, corrected to them), in the DFT code, 3 runs (109 to 110 atoms): 1,933 to 6,759 s each on 32 vCPUs (AMD EPYC, Intel Xeon).", "RPBE points that relax a cluster, with the search for lower states (first steps chosen on PET-OMat-S v1.0.0, corrected to them), in the DFT code, 3 runs (109 to 110 atoms): 1,143 to 1,545 s each on 32 vCPUs (AMD EPYC).", "PBEsol single points of a cluster lifted off its slab, with the search for lower states, in the DFT code, 2 runs (2 atoms): 9 to 17 s each on 8 vCPUs (AMD EPYC, AMD EPYC 9755).", "r²SCAN+rVV10 points that relax a cluster, with the search for lower states, in the DFT code (110 atoms): 4,407 s on 32 vCPUs (AMD EPYC).", "RPBE points that relax a cluster, with the search for lower states, in the DFT code (110 atoms): 2,968 s on 32 vCPUs (Intel Xeon).", "r²SCAN+rVV10 relaxation of a clean slab (108 atoms): 5,467 s on 16 vCPUs (AMD EPYC).", "PBEsol relaxation of a clean slab, 2 runs (108 atoms): 94 to 536 s each on 16 vCPUs (AMD EPYC).", "test of whether clusters break a slab's bonds, on the learned potential PET-MAD-S v1.6.0 (112 atoms): 189 s on 4 vCPUs (AMD EPYC).", "test of whether clusters break a slab's bonds, on the learned potential PET-OMat-S v1.0.0 (112 atoms): 101 s on 4 vCPUs (AMD EPYC).", "drawing of a cluster's random starts, 14 runs (109 to 114 atoms): 2 to 6 s each on 4 vCPUs (AMD EPYC, Intel Xeon).", "RPBE relaxation of a clean slab, 2 runs (108 atoms): 120 to 1,288 s each on 16 vCPUs (AMD EPYC).", "PBEsol points of a first look at a cluster, in the DFT code, 2 runs (109 atoms): 209 to 220 s each on 16 vCPUs (AMD EPYC).", "PBEsol points of a first look at a cluster (first steps chosen on PET-MAD-S v1.6.0, corrected to them), in the DFT code, 4 runs (109 atoms): 158 to 218 s each on 16 vCPUs (AMD EPYC).", "PBEsol points of a first look at a cluster (first steps chosen on PET-OMat-S v1.0.0, corrected to them), in the DFT code (109 atoms): 282 s on 16 vCPUs (Intel Xeon).", "PBEsol single point of a clean slab, with the search for lower states, in the DFT code (108 atoms): 505 s on 16 vCPUs (AMD EPYC).", "PBEsol states of a free atom in the DFT code (1 atoms): 12 s on 8 vCPUs (AMD EPYC).", "PBEsol relaxation of a bulk metal in the DFT code (1 atoms): 8 s on 8 vCPUs (AMD EPYC).", "r²SCAN+rVV10 single point of a clean slab, with the search for lower states, in the DFT code (108 atoms): 3,111 s on 16 vCPUs (AMD EPYC).", "r²SCAN+rVV10 states of a free atom in the DFT code (1 atoms): 31 s on 8 vCPUs (AMD EPYC).", "r²SCAN+rVV10 relaxation of a bulk metal in the DFT code (1 atoms): 9 s on 8 vCPUs (AMD EPYC).", "RPBE single point of a clean slab, with the search for lower states, in the DFT code (108 atoms): 939 s on 16 vCPUs (AMD EPYC).", "RPBE states of a free atom in the DFT code (1 atoms): 11 s on 8 vCPUs (AMD EPYC).", "RPBE relaxation of a bulk metal in the DFT code (1 atoms): 8 s on 8 vCPUs (AMD EPYC)."]}